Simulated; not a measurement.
{"material": "amorphous Al₅₁Si₄₄La₅ oxynitride with 15% N", "family": "silicate, aluminate and oxynitride glasses", "design": {"Al": 51, "Mg": 0, "Sr": 0, "La": 5, "Y": 0, "Sc": 0, "Ta": 0, "Ti": 0, "nitrogen": 15}, "nominal_atomic_percent": {"Al": 19.61, "Si": 16.92, "La": 1.92, "O": 52.31, "N": 9.23}, "method": "One small cell of this glass, which a learned potential quenched from the melt. r²SCAN in the DFT code relaxed the atoms without spin, in a cell whose volume the potential had set, and HSE06 was run on the result. A gap lies between a cell's highest filled and lowest empty levels at Γ, so tail and defect states count. The formation energy is from the elements' crystals and O₂ and N₂ molecules, with no correction. The quench is many orders of magnitude faster than any real melt's, and the glass has no hydrogen or pores, so a deposited film may be denser or lighter. This composition may crystallise, unmix or lose nitrogen when it is really melted.", "check_against_measurements": "None of these values has been checked against measurements.", "atoms_in_the_cell": {"Al": 16, "La": 2, "N": 8, "O": 43, "Si": 14}, "shows_crystalline_order": false, "formation_energy_ev_per_atom": -2.739, "r2scan_gap_ev": 3.259, "hse06_gap_ev": 4.714, "relaxation": {"converged": true, "steps": 9, "energy_change_ev": -0.114, "largest_force_left_ev_per_angstrom": 0.037}, "structure_from_the_learned_potential": {"cubic_cell_side_angstrom": 10.159, "positions_angstrom": {"Al": [[2.692, 2.064, 1.86], [4.369, 7.37, 9.403], [1.875, 5.349, 3.346], [8.642, 4.673, 1.221], [5.117, 9.945, 0.855], [3.925, 2.974, 7.065], [4.604, 2.594, 0.123], [3.871, 7.288, 2.218], [9.461, 2.265, 6.009], [7.457, 1.783, 1.82], [2.998, 9.483, 4.496], [9.678, 7.071, 2.784], [2.67, 5.028, 0.321], [7.796, 9.028, 2.128], [6.083, 6.505, 7.208], [0.165, 6.877, 5.63]], "La": [[0.29, 7.757, 9.913], [7.223, 2.172, 8.668]], "N": [[5.07, 3.023, 5.532], [0.827, 1.419, 1.937], [9.247, 8.402, 5.594], [4.446, 0.49, 4.29], [7.879, 7.443, 3.313], [7.844, 3.135, 5.975], [6.397, 0.068, 2.158], [6.01, 7.598, 8.653]], "O": [[2.994, 9.063, 6.186], [0.335, 8.517, 2.153], [7.13, 5.074, 7.635], [1.358, 10.087, 4.11], [6.776, 7.215, 5.798], [6.833, 4.772, 4.134], [6.731, 2.035, 3.682], [9.7, 6.061, 1.387], [0.708, 2.384, 9.534], [7.143, 5.334, 1.647], [6.23, 10.108, 9.551], [0.691, 8.782, 7.576], [4.034, 5.749, 9.795], [8.604, 1.333, 0.374], [0.564, 9.932, 10.001], [3.904, 1.078, 0.898], [2.927, 1.862, 6.099], [1.043, 3.997, 2.616], [1.768, 6.743, 6.573], [9.318, 0.794, 6.897], [2.588, 6.027, 1.85], [7.958, 8.402, 0.475], [9.322, 5.635, 6.194], [1.152, 5.024, 9.471], [9.693, 3.545, 7.51], [6.976, 9.661, 4.747], [8.786, 3.126, 2.238], [3.115, 8.221, 3.382], [5.263, 6.601, 2.936], [8.919, 0.104, 2.83], [2.845, 5.231, 4.749], [10.156, 2.394, 4.468], [4.407, 6.295, 6.739], [4.826, 2.559, 8.543], [0.555, 6.391, 3.992], [2.814, 7.997, 8.721], [6.278, 2.574, 0.686], [8.383, 8.943, 8.217], [3.155, 3.393, 0.742], [4.382, 8.327, 0.813], [8.845, 4.057, 9.759], [2.83, 4.323, 7.26], [3.196, 2.609, 3.403]], "Si": [[7.676, 8.181, 4.939], [0.144, 3.825, 9.063], [6.026, 0.44, 3.799], [2.229, 8.244, 7.26], [9.409, 9.346, 6.986], [7.085, 8.705, 9.238], [3.062, 5.569, 6.29], [6.71, 6.0, 3.024], [0.391, 10.024, 2.855], [8.366, 4.542, 6.78], [6.562, 3.309, 4.84], [0.101, 2.759, 2.932], [0.081, 1.196, 0.309], [3.859, 2.03, 4.766]]}}, "structure_relaxed_by_dft": {"cubic_cell_side_angstrom": 10.159, "positions_angstrom": {"Al": [[2.702, 2.059, 1.878], [4.387, 7.336, 9.411], [1.892, 5.356, 3.34], [8.605, 4.699, 1.214], [5.109, 9.927, 0.848], [3.926, 2.962, 7.054], [4.594, 2.59, 0.125], [3.867, 7.297, 2.25], [9.492, 2.261, 5.996], [7.448, 1.763, 1.839], [3.003, 9.464, 4.523], [9.68, 7.071, 2.794], [2.681, 5.026, 0.322], [7.802, 9.02, 2.112], [6.084, 6.514, 7.196], [0.185, 6.872, 5.632]], "La": [[0.305, 7.788, 9.954], [7.191, 2.15, 8.672]], "N": [[5.072, 3.021, 5.529], [0.822, 1.418, 1.947], [9.271, 8.41, 5.579], [4.425, 0.492, 4.268], [7.883, 7.446, 3.304], [7.874, 3.133, 5.932], [6.392, 0.042, 2.155], [6.025, 7.582, 8.663]], "O": [[3.005, 9.087, 6.229], [0.324, 8.53, 2.16], [7.102, 5.049, 7.594], [1.361, 10.088, 4.121], [6.816, 7.209, 5.796], [6.827, 4.773, 4.123], [6.716, 2.021, 3.668], [9.677, 6.083, 1.383], [0.675, 2.39, 9.542], [7.096, 5.348, 1.627], [6.219, 10.099, 9.55], [0.689, 8.746, 7.595], [4.056, 5.709, 9.779], [8.6, 1.318, 0.395], [0.59, 9.956, 10.003], [3.921, 1.078, 0.922], [2.912, 1.875, 6.09], [1.033, 4.025, 2.569], [1.79, 6.75, 6.546], [9.362, 0.794, 6.887], [2.591, 6.039, 1.834], [7.983, 8.421, 0.453], [9.316, 5.662, 6.218], [1.152, 5.011, 9.486], [9.685, 3.559, 7.516], [6.961, 9.65, 4.755], [8.776, 3.143, 2.24], [3.068, 8.184, 3.424], [5.265, 6.634, 2.975], [8.913, 0.113, 2.855], [2.871, 5.212, 4.731], [0.035, 2.414, 4.455], [4.412, 6.325, 6.713], [4.829, 2.552, 8.547], [0.552, 6.377, 3.991], [2.808, 7.955, 8.743], [6.285, 2.563, 0.673], [8.363, 8.99, 8.186], [3.14, 3.381, 0.74], [4.382, 8.304, 0.819], [8.824, 4.081, 9.757], [2.857, 4.326, 7.256], [3.156, 2.615, 3.427]], "Si": [[7.691, 8.183, 4.929], [0.123, 3.837, 9.076], [6.008, 0.42, 3.799], [2.238, 8.234, 7.275], [9.432, 9.343, 6.979], [7.089, 8.708, 9.223], [3.088, 5.565, 6.27], [6.698, 6.006, 3.025], [0.381, 10.037, 2.885], [8.368, 4.537, 6.761], [6.563, 3.308, 4.823], [0.098, 2.787, 2.918], [0.074, 1.201, 0.325], [3.85, 2.03, 4.769]]}}, "run_times": ["a learned potential's quench at 7 K/ps in LAMMPS, 4 melts to a run, 4 runs (398 to 403 atoms): 4,702 to 5,490 s each on 4 vCPUs (AMD EPYC).", "a learned potential's quench of 6 small cells in LAMMPS (78 atoms): 332 s on 4 vCPUs (AMD EPYC).", "r²SCAN relaxation, 6 runs (78 to 83 atoms): 24 to 52 s each on 16 vCPUs (AMD EPYC).", "r²SCAN single point, 6 runs (78 to 83 atoms): 6 to 16 s each on 16 vCPUs (AMD EPYC, Intel Xeon).", "HSE06 single point, 6 runs (78 to 83 atoms): 12 to 20 s each on 16 vCPUs (AMD EPYC)."]}